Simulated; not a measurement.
{"formula": "Zr5Mn4Cu", "space_group": "P4/mmm", "property": "Bader charges", "method": {"name": "r²SCAN, with Bader's analysis of the density", "program": "our DFT code", "known_error": "In our tests on over 100 crystals, our DFT code's and VASP's mean charges of an element differed by 0.01 e in the median, and by about 0.3 e at most, in perchlorates, where our DFT code's match a calculation with all the electrons."}, "notes": ["Sites are numbered by element in the order of the structure's list, and are given only where an element's atoms differ by 0.05 e or more.", "A Bader charge is not an oxidation state: in a salt it's usually smaller, and in an alloy it also counts how the atoms share the space.", "Our own script averages the atoms' charges, and gives any maximum of the density on a bond between two like atoms of a non-metal or metalloid to those atoms.", "Electrons between the atoms, as in an electride, count as an atom's unless the density has a maximum there.", "The remaining notes are on the crystal's structure and ground state.", "r²SCAN can give a metal moments that are too large, or that the real one lacks, and can choose the wrong order.", "r²SCAN's large moments on Mn made several metals' volumes over 5% too large in our tests."], "caution": "The crystal's structure or ground state is in some doubt; see the notes after the results.", "structure": {"cell": {"a": 3.144, "c": 18.923}, "sites": [["Zr", "1a", 0, 0, 0], ["Zr", "2g", 0, 0, 0.206], ["Zr", "2g", 0, 0, 0.4073], ["Mn", "2h", 0.5, 0.5, 0.1011], ["Mn", "2h", 0.5, 0.5, 0.3085], ["Cu", "1d", 0.5, 0.5, 0.5]], "relaxed_in": "r²SCAN", "starting_structure": "a guess, made by putting other elements into a known structure and scaling its cell"}, "values": {"mean_charges_e": {"Zr": 0.89, "Mn": -0.81, "Cu": -1.22}, "charges_of_unlike_sites_e": {"Zr1": 0.76, "Zr2": 0.83, "Zr3": 1.02, "Mn1": -0.78, "Mn2": -0.84}, "mean_basin_volumes_Å3": {"Zr": 17.5, "Mn": 20.2, "Cu": 18.9}}, "ground_state": {"method": "r²SCAN", "program": "our DFT code", "energy_above_hull_meV_per_atom": 103, "magnetic_order": "antiferromagnetic"}, "notes_on_the_results": {"notes": ["The remaining notes are on the crystal's structure and ground state.", "The crystal's relaxation moved far from the starting structure."]}, "run_times": {"this_property": ["Our DFT code, r²SCAN single point with Bader charges (20 atoms, 242 k-points, spin-polarised): 62 s on 16 vCPUs (AMD EPYC)."]}}